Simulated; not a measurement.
{"material": "Pnma YScO₃(110) on Cm ScAl₃N₄(010) [wurtzite (11-20)]", "family": "junctions of semiconductors and insulators", "design": {"substrate": "ScAl3N4", "film": "YScO3", "fit": 1}, "method": "One abrupt interface between two stoichiometric slabs in vacuum, at 0 K, with the film strained to the substrate. Indices are on the axes of each space group's standard setting. Each crystal was relaxed beforehand in r²SCAN+rVV10 in VASP. The learned potential PET-MAD ranked its faces and endings, and with D3 chose the arrangement, and but for magnetic metals and some other magnets set the film's thinning and inner displacements and each slab's far face, which DFT holds as they are. r²SCAN+rVV10 in our DFT code (PAW, 480 eV, dipole correction) relaxed up to 6 Å on each side of the interface, and the same atoms of each slab alone, for up to three pairs of endings. The values are those of the pair with the highest work of separation less the cost of its two cuts, which is the potential's less what the bare slabs gain in DFT. Band edges are those of the unstrained bulk crystals in HSE06, plus any spin–orbit shift from r²SCAN in VASP, lined up by the atoms' potentials in each slab's middle, and followed to the interface along any field there.", "check_against_measurements": {"summary": "The valence offsets were compared with published measurements on 103 pairs, whatever face was measured, and the conduction offsets on 40, many of them derived from measured gaps. They were 0.91 and 0.93 eV off (root mean square). Half of the valence offsets were within 0.38 eV, but 19 missed by over 1 eV, and the worst by 3.9 eV. Sorted afterwards, those with a face that is said to be made neutral by a partly filled plane, or with a warning of a field, did no better than predicting no change, and those with a gap of over 6 eV were about 1.2 eV off. The work and the dipole are unchecked. About a fifth of the library was added after this comparison: most of its magnets, ordered alloys and semimetals, every crystal of over 24 atoms, and those with Pr, Nd or a noble gas.", "properties": {"valence offset": {"bar": "missed, with a mean error in a change of 0.92 eV, against a bar of 0.35 and 1.76 for predicting no change", "least_change_taken_as_resolved": "0.95 eV"}, "conduction offset": {"bar": "missed, with a mean error in a change of 0.70 eV, against a bar of 0.35 and 1.42 for predicting no change", "least_change_taken_as_resolved": "0.95 eV"}}}, "known_limit": "Our DFT code often warns that a k-mesh, which is shifted off Γ, lacks the crystal's symmetry. For 107 bulk crystals with that warning, the HSE06 gaps were within 0.1 eV of VASP's. Its effect on the slabs is untested.", "warnings": ["ScAl₃N₄ is a small ordered cell, which stands for a crystal whose mixed atoms are usually disordered. Its gap and band edges may differ from a random one's by a few tenths of an eV.", "Nothing tests how far the two crystals would react in time, or whether this interface could be grown. Other faces, endings or oxygen contents can give very different values."], "caution": "Some of these results are doubtful; see the notes after them.", "substrate": {"formula": "ScAl3N4", "space_group": "Cm", "lattice_lengths_A": [11.554, 3.202, 5.592], "face": "(010)", "cells_in_the_ending": 1, "outer_planes_before_relaxing": "ScAl₃N₄, ScAl₃N₄ at 1.6 Å", "on_the_relaxed_bare_face": "each element's outermost atom lies at a depth of 0.0 Å for Sc, 0.1 Å for N and 0.4 Å for Al", "hse06_gap_eV": 5.04, "r2scan_rvv10_gap_without_spin_orbit_coupling_eV": 4.23, "spin_orbit_coupling_included": false, "bare_ionisation_energy_eV": 6.02, "bare_electron_affinity_eV": 0.98}, "film": {"formula": "YScO3", "space_group": "Pnma", "lattice_lengths_A": [5.715, 7.888, 5.417], "face": "(110)", "cells_in_the_ending": 1, "outer_planes_before_relaxing": "Y, O₂ at 0.5 Å, O at 0.9 Å, Sc₂ at 1.5 Å (the cut goes through a plane of YO₃, and leaves it partly filled, with O₂)", "on_the_relaxed_bare_face": "each element's outermost atom lies at a depth of 0.0 Å for Y, 0.0 Å for O and 1.1 Å for Sc", "note": "The lattice lengths are the unstrained crystal's, and the bare levels the strained film's.", "hse06_gap_eV": 6.3, "r2scan_rvv10_gap_without_spin_orbit_coupling_eV": 5.03, "spin_orbit_coupling_included": true, "bare_ionisation_energy_eV": 6.08, "bare_electron_affinity_eV": -0.22}, "fit": "1 cell of YScO₃(110) on 1 of ScAl₃N₄(010), with [001] along [001], in 56.5 Å² and 176 atoms; the film is strained by +3.8% and +3.2% in the plane and −2.0% along its normal", "values": {"valence_offset_eV": -0.85, "conduction_offset_eV": 0.41, "work_of_separation_J_per_m2": 2.5, "shortest_distance_across_A": 1.77, "interface_dipole_eV": -0.8, "alignment": "straddling (type I), with the lower conduction edge in ScAl₃N₄ and the higher valence edge in ScAl₃N₄"}, "standard_errors": {}, "definitions": {"valence_offset_eV": "The film's valence edge less the substrate's.", "conduction_offset_eV": "The film's conduction edge less the substrate's.", "work_of_separation_J_per_m2": "The energy to part the interface into two relaxed slabs, with the film still strained.", "shortest_distance_across_A": "The shortest distance between an atom of the substrate and one of the film.", "interface_dipole_eV": "How far joining raises the film's levels against the substrate's, from where a common vacuum level puts them."}, "search": ["the learned potential PET-MAD, with D3's dispersion, relaxed 64 placings of 2 pairs of endings, and has a work of separation of 2.62 J/m² for this one", "ScAl₃N₄ ends, before relaxing and in one cell of its face, in ScAl₃N₄, ScAl₃N₄ at 1.6 Å", "YScO₃ ends, before relaxing and in one cell of its face, in Y, O₂ at 0.5 Å, O at 0.9 Å, Sc₂ at 1.5 Å (the cut goes through a plane of YO₃, and leaves it partly filled, with O₂)", "ScAl₃N₄'s indices are on its ordered cell's axes, and its (010) is the (11-20) face of its parent wurtzite"], "other_endings": ["in the same DFT with YScO₃ ending in O₂, YO at 0.7 Å, Sc₂ at 1.4 Å, YO at 2.1 Å (the cut goes through a plane of YO₃, and leaves it partly filled, with O₂), which ranks 0.11 J/m² behind: valence offset −1.44 eV, conduction offset −0.17 eV, dipole +0.21 eV and work of separation 2.48 J/m², with a bare ionisation energy of 7.66 eV for YScO₃ and O–Al nearest across (its joined cell's furthest atom, of O, moved 0.86 Å)"], "bonding": "shortest distance across 1.77 Å (O–Al, the film's atom first); contacts within 1.17 times their covalent radii and 0.7 Å of both atoms' shortest: O–Al 3.5 per nm² at 1.77–1.80 Å, O–Sc 1.8 per nm² at 1.99 Å, Sc–N 5.3 per nm² at 2.26–2.77 Å, Y–N 1.8 per nm² at 2.27 Å", "structure": {"cell_A": [[5.592, 0.0, 0.0], [0.0, 10.111, 0.0], [0.0, 0.0, 50.4]], "symbols": "Sc Al Al Al N N N N Sc Al Al Al N N N N Sc Al Al Al N N N N Sc Al Al Al N N N N Sc Al Al Al N N N N Sc Al Al Al N N N N Sc Al Al Al N N N N Sc Al Al Al N N N N Sc Al Al Al N N N N Sc Al Al Al N N N N Sc Al Al Al N N N N Sc Al Al Al N N N N Y O O O Sc Sc O Y O O O O Y O Sc Sc O Y O O O O Y O Sc Sc O Y O O O O Y O Sc Sc O Y O O O O Y O Sc Sc O Y O O O O Y O Sc Sc O Y O O O O Y O Sc Sc O Y O O O O Y O Sc Sc O O O Y", "substrate_atoms": 96, "positions_from_the_learned_potential_A": [[2.72, 4.99, 6.77], [4.48, 2.71, 7.35], [3.01, 0.13, 7.22], [4.41, 7.66, 7.26], [4.64, 4.47, 7.05], [2.86, 1.93, 7.14], [4.55, 9.41, 6.85], [2.78, 6.93, 7.13], [0.03, 10.06, 8.45], [1.87, 7.6, 8.59], [5.57, 5.1, 8.54], [1.83, 2.55, 8.59], [2.0, 9.51, 8.59], [0.0, 7.06, 8.6], [1.73, 4.41, 8.47], [0.01, 2.03, 8.64], [2.77, 5.04, 10.12], [4.69, 2.62, 10.23], [2.84, 0.04, 10.19], [4.64, 7.6, 10.22], [4.78, 4.52, 10.19], [2.82, 2.01, 10.2], [4.58, 9.48, 10.12], [2.78, 7.12, 10.21], [0.0, 10.11, 11.78], [1.91, 7.68, 11.78], [0.04, 5.11, 11.78], [1.86, 2.54, 11.78], [2.0, 9.58, 11.78], [0.04, 7.07, 11.78], [1.76, 4.41, 11.78], [0.0, 2.08, 11.78], [2.8, 5.05, 13.38], [4.7, 2.63, 13.38], [2.83, 0.05, 13.38], [4.66, 7.6, 13.38], [4.79, 4.53, 13.38], [2.84, 2.01, 13.38], [4.55, 9.47, 13.38], [2.8, 7.13, 13.38], [0.0, 10.11, 14.98], [1.91, 7.68, 14.98], [0.04, 5.11, 14.98], [1.86, 2.54, 14.98], [2.0, 9.58, 14.98], [0.04, 7.07, 14.98], [1.76, 4.41, 14.98], [0.0, 2.08, 14.98], [2.8, 5.05, 16.58], [4.7, 2.63, 16.58], [2.83, 0.05, 16.58], [4.66, 7.6, 16.58], [4.79, 4.53, 16.58], [2.84, 2.01, 16.58], [4.55, 9.47, 16.58], [2.8, 7.13, 16.58], [0.0, 10.11, 18.18], [1.91, 7.68, 18.18], [0.04, 5.11, 18.18], [1.86, 2.54, 18.18], [2.0, 9.58, 18.18], [0.04, 7.07, 18.18], [1.76, 4.41, 18.18], [0.0, 2.08, 18.18], [2.79, 5.04, 19.82], [4.69, 2.61, 19.76], [2.82, 0.04, 19.79], [4.65, 7.61, 19.74], [4.79, 4.51, 19.76], [2.82, 2.01, 19.78], [4.55, 9.48, 19.79], [2.8, 7.12, 19.75], [5.56, 10.09, 21.43], [1.89, 7.66, 21.32], [0.03, 5.1, 21.34], [1.83, 2.55, 21.34], [1.97, 9.57, 21.38], [0.03, 7.07, 21.3], [1.77, 4.42, 21.48], [5.57, 2.06, 21.37], [2.8, 5.05, 23.16], [4.63, 2.59, 22.95], [2.74, 10.11, 23.04], [4.65, 7.63, 22.88], [4.74, 4.47, 22.87], [2.78, 1.96, 22.95], [4.5, 9.5, 23.06], [2.82, 7.11, 22.89], [5.43, 0.04, 24.75], [1.83, 7.68, 24.36], [0.08, 5.11, 24.34], [1.63, 2.62, 24.24], [1.8, 9.54, 24.6], [0.11, 6.99, 24.28], [1.71, 4.33, 24.78], [5.51, 2.09, 24.58], [2.15, 8.65, 43.63], [3.14, 0.5, 43.59], [0.07, 8.86, 43.46], [1.48, 6.5, 43.16], [5.25, 7.04, 42.49], [2.32, 1.93, 42.52], [3.42, 8.23, 41.96], [4.79, 0.06, 41.86], [4.39, 5.32, 41.76], [1.37, 3.51, 41.53], [3.93, 2.18, 41.42], [1.44, 0.54, 41.34], [2.28, 5.61, 41.3], [0.54, 7.74, 40.86], [2.27, 8.8, 40.25], [5.12, 3.76, 40.55], [3.9, 9.97, 39.8], [2.36, 2.0, 39.49], [2.96, 6.95, 39.49], [0.56, 5.22, 39.33], [3.41, 4.01, 39.2], [0.19, 2.29, 39.01], [5.14, 7.23, 38.95], [1.15, 9.4, 38.65], [5.05, 0.41, 38.14], [2.26, 5.47, 38.14], [3.34, 1.54, 37.58], [4.96, 3.64, 37.28], [4.33, 8.65, 37.28], [1.18, 6.97, 37.06], [3.98, 5.71, 36.95], [1.53, 4.02, 36.74], [2.17, 9.04, 36.74], [0.55, 1.02, 36.43], [2.26, 2.15, 35.87], [5.05, 7.21, 35.87], [3.97, 3.28, 35.32], [2.35, 5.38, 35.01], [2.99, 0.28, 35.01], [0.54, 8.7, 34.79], [3.33, 7.45, 34.68], [0.19, 5.75, 34.47], [5.15, 0.66, 34.47], [1.17, 2.77, 34.16], [5.05, 3.89, 33.6], [2.26, 8.95, 33.6], [3.34, 5.02, 33.05], [4.96, 7.12, 32.74], [4.33, 2.02, 32.75], [1.18, 0.34, 32.53], [3.98, 9.19, 32.42], [1.53, 7.5, 32.2], [2.17, 2.4, 32.2], [0.55, 4.5, 31.89], [2.26, 5.63, 31.34], [5.05, 0.58, 31.34], [3.88, 6.86, 30.86], [2.41, 8.87, 30.5], [3.01, 3.75, 30.37], [0.63, 2.03, 30.25], [3.37, 0.78, 30.11], [0.22, 9.2, 30.05], [5.2, 4.05, 29.82], [1.1, 6.06, 29.67], [5.1, 7.34, 29.31], [2.3, 2.24, 28.91], [3.45, 8.52, 28.53], [4.98, 0.27, 28.29], [4.22, 5.79, 28.26], [1.14, 3.76, 27.96], [4.18, 2.4, 27.9], [1.46, 0.76, 27.61], [2.11, 5.76, 27.72], [0.71, 7.86, 27.62], [2.29, 9.18, 26.8], [5.38, 3.23, 26.51], [4.34, 9.55, 26.31], [2.58, 7.19, 25.93], [4.69, 4.91, 25.81], [4.72, 7.14, 26.31]], "relaxed_positions_A": [[2.72, 4.99, 6.77], [4.48, 2.71, 7.35], [3.01, 0.13, 7.22], [4.41, 7.66, 7.26], [4.64, 4.47, 7.05], [2.86, 1.93, 7.14], [4.55, 9.41, 6.85], [2.78, 6.93, 7.13], [0.03, 10.06, 8.45], [1.87, 7.6, 8.59], [5.57, 5.1, 8.54], [1.83, 2.55, 8.59], [2.0, 9.51, 8.59], [0.0, 7.06, 8.6], [1.73, 4.41, 8.47], [0.01, 2.03, 8.64], [2.77, 5.04, 10.12], [4.69, 2.62, 10.23], [2.84, 0.04, 10.19], [4.64, 7.6, 10.22], [4.78, 4.52, 10.19], [2.82, 2.01, 10.2], [4.58, 9.48, 10.12], [2.78, 7.12, 10.21], [0.0, 10.11, 11.78], [1.91, 7.68, 11.78], [0.04, 5.11, 11.78], [1.86, 2.54, 11.78], [2.0, 9.58, 11.78], [0.04, 7.07, 11.78], [1.76, 4.41, 11.78], [0.0, 2.08, 11.78], [2.8, 5.05, 13.38], [4.7, 2.63, 13.38], [2.83, 0.05, 13.38], [4.66, 7.6, 13.38], [4.79, 4.53, 13.38], [2.84, 2.01, 13.38], [4.55, 9.47, 13.38], [2.8, 7.13, 13.38], [0.0, 10.11, 14.98], [1.91, 7.68, 14.98], [0.04, 5.11, 14.98], [1.86, 2.54, 14.98], [2.0, 9.58, 14.98], [0.04, 7.07, 14.98], [1.76, 4.41, 14.98], [0.0, 2.08, 14.98], [2.8, 5.05, 16.58], [4.7, 2.63, 16.58], [2.83, 0.05, 16.58], [4.66, 7.6, 16.58], [4.79, 4.53, 16.58], [2.84, 2.01, 16.58], [4.55, 9.47, 16.58], [2.8, 7.13, 16.58], [0.0, 10.11, 18.18], [1.91, 7.68, 18.18], [0.04, 5.11, 18.18], [1.86, 2.54, 18.18], [2.0, 9.58, 18.18], [0.04, 7.07, 18.18], [1.76, 4.41, 18.18], [0.0, 2.08, 18.18], [2.79, 5.03, 19.83], [4.7, 2.61, 19.77], [2.82, 0.05, 19.79], [4.65, 7.61, 19.75], [4.79, 4.51, 19.76], [2.82, 2.02, 19.78], [4.55, 9.49, 19.8], [2.8, 7.11, 19.75], [5.56, 10.08, 21.44], [1.9, 7.65, 21.33], [0.03, 5.1, 21.35], [1.83, 2.55, 21.35], [1.97, 9.56, 21.38], [0.03, 7.07, 21.31], [1.77, 4.43, 21.49], [5.57, 2.04, 21.37], [2.79, 5.04, 23.2], [4.62, 2.58, 22.95], [2.73, 10.1, 23.05], [4.65, 7.61, 22.89], [4.73, 4.46, 22.88], [2.77, 1.96, 22.96], [4.49, 9.49, 23.07], [2.82, 7.1, 22.9], [5.41, 0.02, 24.77], [1.82, 7.68, 24.38], [0.07, 5.1, 24.36], [1.62, 2.59, 24.26], [1.8, 9.53, 24.6], [0.11, 6.98, 24.29], [1.68, 4.3, 24.8], [5.49, 2.07, 24.58], [2.13, 8.64, 43.64], [3.13, 0.5, 43.59], [0.05, 8.85, 43.47], [1.47, 6.49, 43.17], [5.23, 7.04, 42.5], [2.3, 1.93, 42.52], [3.41, 8.22, 41.96], [4.78, 0.05, 41.87], [4.37, 5.31, 41.76], [1.35, 3.5, 41.54], [3.91, 2.17, 41.43], [1.43, 0.54, 41.35], [2.26, 5.6, 41.31], [0.53, 7.73, 40.86], [2.25, 8.8, 40.26], [5.11, 3.75, 40.56], [3.88, 9.96, 39.81], [2.35, 1.99, 39.5], [2.95, 6.95, 39.5], [0.55, 5.22, 39.34], [3.39, 4.0, 39.21], [0.18, 2.28, 39.02], [5.12, 7.23, 38.96], [1.14, 9.4, 38.66], [5.04, 0.41, 38.15], [2.25, 5.46, 38.15], [3.33, 1.53, 37.59], [4.95, 3.63, 37.28], [4.31, 8.65, 37.29], [1.17, 6.96, 37.07], [3.97, 5.7, 36.96], [1.52, 4.01, 36.74], [2.15, 9.03, 36.74], [0.53, 1.02, 36.43], [2.24, 2.15, 35.88], [5.04, 7.2, 35.88], [3.95, 3.27, 35.32], [2.34, 5.37, 35.02], [2.97, 0.28, 35.02], [0.52, 8.7, 34.8], [3.32, 7.44, 34.69], [0.18, 5.75, 34.48], [5.13, 0.66, 34.48], [1.16, 2.76, 34.17], [5.04, 3.89, 33.61], [2.25, 8.94, 33.61], [3.33, 5.01, 33.06], [4.95, 7.11, 32.75], [4.31, 2.02, 32.75], [1.17, 0.33, 32.54], [3.97, 9.18, 32.42], [1.52, 7.49, 32.21], [2.15, 2.4, 32.21], [0.53, 4.5, 31.9], [2.24, 5.63, 31.35], [5.04, 0.57, 31.35], [3.86, 6.86, 30.87], [2.4, 8.87, 30.51], [2.99, 3.75, 30.38], [0.61, 2.02, 30.25], [3.36, 0.78, 30.12], [0.21, 9.2, 30.06], [5.18, 4.05, 29.82], [1.09, 6.06, 29.68], [5.09, 7.34, 29.32], [2.29, 2.25, 28.92], [3.43, 8.52, 28.54], [4.97, 0.28, 28.31], [4.21, 5.8, 28.26], [1.12, 3.77, 27.98], [4.18, 2.41, 27.92], [1.44, 0.76, 27.6], [2.1, 5.77, 27.73], [0.71, 7.87, 27.63], [2.28, 9.17, 26.83], [5.38, 3.22, 26.52], [4.32, 9.54, 26.33], [2.57, 7.18, 25.94], [4.68, 4.89, 25.81], [4.7, 7.13, 26.33]], "largest_force_eV_per_A": 0.017}, "notes_on_the_results": {"warnings": ["In the slab of YScO₃, the elements' potentials have shifted from the bulk's by amounts that differ by 0.29 eV, and their mean places its edges.", "YScO₃'s bare levels, and so the dipole, are those of its partly filled plane, and may be far from a real surface's. So may the line-up, where the crystals hardly bond.", "The joined cell has rearranged, moving an atom of O in YScO₃ by 1.6 Å, and another search could end elsewhere."]}, "run_times": ["structure search with the learned potential PET-MAD and D3 (176 atoms): 802 s on 16 vCPUs (AMD EPYC).", "r²SCAN+rVV10 potentials and edges of a bulk crystal in our DFT code, 2 runs (8 to 20 atoms): 4 to 13 s each on 16 vCPUs (AMD EPYC).", "HSE06 band edges of a bulk crystal in our DFT code (8 atoms): 8 s on 16 vCPUs (AMD EPYC).", "HSE06 band edges of a bulk crystal in our DFT code (20 atoms): 14 s on 60 vCPUs (AMD EPYC).", "r²SCAN+rVV10 relaxation of a slab in our DFT code, 5 runs (80 to 176 atoms): 62 to 696 s each on 16 vCPUs (Intel Xeon).", "r²SCAN+rVV10 single point of a slab in our DFT code, 5 runs (80 to 176 atoms): 39 to 158 s each on 16 vCPUs (Intel Xeon)."]}